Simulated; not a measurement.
{"film": "amorphous Ga₂O₃", "defect": "an oxygen vacancy", "series": "Oxygen vacancies in amorphous Ga₂O₃, from site to site", "method": "Plane-wave PAW DFT in our DFT code, at the one k-point (¼, ¼, ¼) and at the film's own fixed lattice. r²SCAN found the structures, with the middle of a smooth cutoff at 330 eV in the searches and then at 540 eV. HSE06, DD-PBE0 and HISS are single points at those structures, at 510 eV. DD-PBE0 has 1/ε∞ = 0.307 of exact exchange, by the film's calculated ε∞, and HISS is a double range-separated hybrid. An even number of electrons was relaxed without spin, and then tested for a lower magnetic state in r²SCAN, but in the hybrids only at saddles with a narrow gap. \"HSE06, relaxed\" is no single point, but has each structure converged again in HSE06. At each charge DFT relaxed starting structures about the site, and for a full shell that stayed there a learned potential proposed more. The lowest form at the site was taken, which needn't be the lowest in the cell. Where hops were searched, it then settled, step by step, into any lower minimum that it reaches with its electrons kept, either over less than 0.2 eV or, if that minimum is no hop away, by a way no higher than its lowest hop. Values are for the settled form unless they say otherwise. A vacancy lies at that O site of the perfect film which is left over when all O are matched to those by the least movement, so it can move while trapped electrons stay on some of the same metals. An ionised one often settles at another site, and its main level then includes that move. Annealing, which wasn't done, would let an ionised one find lower sites and the glass close up further about it, and so raise its levels. A hop moves an O or H by over 1.5 Å to another site, or changes what an H is bonded to. It keeps any trapped electrons at every minimum and saddle on its way, and in r²SCAN has a barrier back of at least 0.15 eV. Its barrier is r²SCAN's highest saddle over the start, with no zero-point energy or correction for images. Where it has several, those within 0.1 eV of that one were tested too, and some lower ones, as where its prefactor is large. Its rate adds the waiting time over any of them that lengthens the wait by a quarter or more in some method. An untested one may still be the slowest. A rate is along that one way, and counts no time in any minimum but the start. A hop's end may fall further. A single hop may be undone, so these aren't the activation energies of diffusion. Climbing-image nudged elastic bands (NEBs) ran towards the likeliest neighbouring minima. A saddle was sought at each hump, and any that converged was relaxed down both sides, until saddles, or NEBs with no hump, joined the two ends, or a few rounds had run. The lowest hops found are given, with each sort of end in turn. Rates are from harmonic transition-state theory with quantum modes and no thermal expansion, times Skodje and Truhlar's tunnelling factor for a parabolic barrier. A prefactor is one saddle's rate divided by exp(−barrier/kT), so it includes the zero-point energy, which the barrier leaves out. Every method's rate has r²SCAN's prefactor, in which any other mode within 15 cm⁻¹ of zero counts as 15. The modes are the whole cell's, at the lower cutoff. Structures and charges are r²SCAN's. In, Ga and Zn count as bonded to O within 2.65, 2.35 and 2.5 Å, and to H within 2.45, 2.2 and 2.25. A bond to O is broken or made if it passes that by 0.15 Å on both sides. Coordinates are in Å from the O, the vacant site, the H or the middle of two H.", "film's_making": "The film is modelled by 8 cubic, periodic and stoichiometric cells of 180 atoms, with no surface and no hydrogen of their own. A learned potential cooled each from a melt, at 10 K/ps from 1,900 to 700 K, at no pressure. r²SCAN relaxed the cells to zero pressure, though a cube keeps a shear stress of about 1 GPa, and aged them: it put a vacancy (neutral, and +2) or a proton at each O, or a hydride beside each metal atom, relaxed, undid that and relaxed again, and kept any form that was over 0.04 eV lower with no O–O or metal–metal bond. A wider search can still find lower ones. A sputtered or ALD film isn't made so, and its structure may differ.", "known_errors": "At 34 sites r²SCAN's search was repeated with twice the effort and another seed. Of their 50 lowest barriers, 37 stayed within 0.05 eV. The rest moved by a median of 24%, and three several-fold, mostly as the defect began in another form. At the full cutoff and with opposite finite differences, 12 hops' r²SCAN prefactors moved by 0.08 of a decade (root mean square; 20%), but the harmonic approximation itself wasn't tested. Converged again in cells eight times as large, in r²SCAN at the lower cutoff, 61 barriers moved by 0.10 eV (root mean square; 12% of their mean), and most where the defect rearranges the film widely. Nine more had saddles whose filled level lay over r²SCAN's conduction edge or within 0.3 eV of it, and at least four of those ionised. Even with their electrons kept at the defect, the nine fell by 25% on average (17% in HSE06 at those structures), and two by over 75%. At the same structures, 31 r²SCAN barriers differed in VASP by 0.05 eV (root mean square; 6%). Against the RPA at the same structures, 36 barriers of defects with H were on average 12% lower in r²SCAN, and 7 to 8% in HSE06 and DD-PBE0, while HISS's scattered by 12%. For 24 of bare vacancies, the root mean square difference was 5% in HSE06 and DD-PBE0, 10% in r²SCAN and 14% in HISS. ", "lab_check": "We found no measured barrier or rate that is known to be this defect's, so these values are unchecked. Models of films' anneals and transistors' drift that were built on like calculations have missed their tests against measurements.", "cell": {"atoms": "Ga72 O108", "side_Å": 12.8, "film's_density_g/cm³": 5.26}, "site": "cell 7, site 75 (Ga2), an O that was chosen at random, apart from its cell's others", "charges": [{"charge": "+2", "start": {"vacant_O_site_in_the_perfect_film": {"its_metals_(and_how_many_O_each_has)": "Ga at 1.78 Å (4 O), Ga at 1.83 Å (5 O)", "Bader_charge_e": -1.3, "electron's_potential_energy_over_the_mean_at_O_eV": 0.44}}, "search": "24 relaxations at neighbouring places, 123 NEBs and 128 saddles", "hops": [{"hop": "the vacancy moves", "saddles_on_the_way": 2, "at_the_highest": "a rearrangement on the way", "film's_change": {"furthest_move": "Ga by 1.75 Å", "move_over_0.5_Å": "4 Ga and 6 O", "bonds_broken": "6 Ga–O", "bonds_made": "8 Ga–O"}, "saddle": {"its_unstable_mode_moves_most": "O", "moving_O's_metals": "Ga at 1.86 Å (4 O), Ga at 1.99 Å (4 O), Ga at 2.18 Å (5 O), Ga at 2.32 Å (5 O)", "atoms_within_3.5_Å_of_the_moving_O_xyz": "O 0.00 0.00 0.00; Ga 0.77 1.64 -0.41; Ga 0.53 -1.08 -1.58; Ga -1.74 -1.31 0.03; Ga 0.04 -0.16 2.31; O -1.10 -1.57 1.78; O -0.77 -2.34 -1.14; O -0.30 2.60 0.77; O -2.73 0.18 0.62; O 2.56 1.20 -0.08; O 2.28 -1.29 -1.24; Ga -2.01 1.90 1.09; O -0.08 -0.18 -2.99; O 1.55 0.96 2.58; O 0.86 2.38 -2.08; O -1.59 0.78 2.82; O 1.37 -3.04 0.77", "imaginary_wavenumber_cm⁻¹": 72}, "end": {"metals_about_the_emptied_site": "Ga3"}, "end_over_the_start_eV": {"r²SCAN": -0.07, "HSE06": -0.12, "DD-PBE0": -0.07, "HISS": 0.05, "HSE06, relaxed": -0.12}, "barrier_eV": {"r²SCAN": 0.47, "HSE06": 0.46, "DD-PBE0": 0.5, "HISS": 0.62, "HSE06, relaxed": 0.46}, "barrier's_range_across_methods": {"eV": 0.16, "percent_of_their_mean": 33}, "repeats": [{"method": "Exact exchange with RPA correlation in our DFT code, on r²SCAN's orbitals, with a screening cutoff of 200 eV and at the same k-point and structures. The program warns of so coarse a mesh, but in one InGaZnO₄ cell a 2×2×2 one moved a level and two barriers by under 0.01 eV (about 1% of a barrier).", "barrier_eV": 0.5}], "zero-point_change_eV": -0.02, "rates": {"100 °C": {"prefactor_THz": 3.3, "log10_of_the_rate_per_second": {"r²SCAN": 6.2, "HSE06": 6.3, "DD-PBE0": 5.7, "HISS": 4.1, "HSE06, relaxed": 6.3}, "range_in_decades": 2.2}, "250 °C": {"prefactor_THz": 3.0, "log10_of_the_rate_per_second": {"r²SCAN": 8.0, "HSE06": 8.0, "DD-PBE0": 7.6, "HISS": 6.5, "HSE06, relaxed": 8.0}, "range_in_decades": 1.6}, "400 °C": {"prefactor_THz": 2.9, "log10_of_the_rate_per_second": {"r²SCAN": 9.0, "HSE06": 9.0, "DD-PBE0": 8.7, "HISS": 7.8, "HSE06, relaxed": 9.0}, "range_in_decades": 1.2}}}, {"hop": "the vacancy moves", "saddles_on_the_way": 6, "at_the_highest": "a rearrangement on the way", "film's_change": {"furthest_move": "O by 2.44 Å", "move_over_0.5_Å": "18 O and 12 Ga", "bonds_broken": "13 Ga–O", "bonds_made": "11 Ga–O"}, "saddle": {"its_unstable_mode_moves_most": "O", "moving_O's_metals": "Ga at 1.75 Å (4 O), Ga at 1.88 Å (6 O)", "atoms_within_3.5_Å_of_the_moving_O_xyz": "O 0.00 0.00 0.00; Ga -1.42 0.89 -0.51; Ga 1.13 -0.46 1.43; O 1.91 -1.61 -0.28; O -0.33 -1.67 2.00; Ga -1.70 -1.89 0.81; O -2.72 -0.41 0.42; O 2.50 0.94 0.78; O -1.98 2.06 0.88; O 1.01 2.64 -1.45; Ga 0.77 -3.10 -0.30; Ga 1.73 2.71 0.24; O -2.10 1.65 -1.93; O 2.60 0.16 -2.06; O 1.09 0.57 3.19; O 0.51 3.04 1.56; Ga 3.43 -0.30 -0.45; Ga 1.97 -1.61 -2.38; O -1.11 -3.30 -0.21", "imaginary_wavenumber_cm⁻¹": 82}, "end": {"metals_about_the_emptied_site": "Ga3"}, "end_over_the_start_eV": {"r²SCAN": 0.19, "HSE06": 0.13, "DD-PBE0": 0.2, "HISS": 0.26, "HSE06, relaxed": 0.12}, "barrier_eV": {"r²SCAN": 0.77, "HSE06": 0.72, "DD-PBE0": 0.78, "HISS": 0.81, "HSE06, relaxed": 0.71}, "barrier's_range_across_methods": {"eV": 0.1, "percent_of_their_mean": 13}, "zero-point_change_eV": -0.02, "other_saddles_that_slow_it": [{"over_r²SCAN's_highest_eV": {"r²SCAN": -0.17, "HSE06": -0.19, "DD-PBE0": -0.18, "HISS": -0.14}, "imaginary_wavenumber_cm⁻¹": 94, "zero-point_change_eV": -0.01, "prefactor_THz": {"100 °C": 2.2, "250 °C": 2.1, "400 °C": 2.0}}], "rates": {"100 °C": {"prefactor_THz": 26.0, "log10_of_the_rate_per_second": {"r²SCAN": 3.0, "HSE06": 3.6, "DD-PBE0": 2.9, "HISS": 2.4, "HSE06, relaxed": 3.8}, "range_in_decades": 1.4}, "250 °C": {"prefactor_THz": 25.0, "log10_of_the_rate_per_second": {"r²SCAN": 5.9, "HSE06": 6.4, "DD-PBE0": 5.8, "HISS": 5.4, "HSE06, relaxed": 6.5}, "range_in_decades": 1.1}, "400 °C": {"prefactor_THz": 25.0, "log10_of_the_rate_per_second": {"r²SCAN": 7.4, "HSE06": 7.8, "DD-PBE0": 7.4, "HISS": 7.0, "HSE06, relaxed": 7.9}, "range_in_decades": 0.9}}, "notes": ["Its rates count the other saddle given too, while the barrier and the prefactor beside them are those of r²SCAN's highest alone. A height over it is from single points at both saddles, as the search left them, with spin tested only at a narrow gap. Relaxed HSE06 takes HSE06's."]}, {"hop": "the vacancy moves", "saddles_on_the_way": 10, "at_the_highest": "a rearrangement on the way", "film's_change": {"furthest_move": "O by 2.32 Å", "move_over_0.5_Å": "10 O and 8 Ga", "bonds_broken": "8 Ga–O", "bonds_made": "12 Ga–O"}, "saddle": {"its_unstable_mode_moves_most": "Ga", "moving_O's_metals": "Ga at 1.82 Å (4 O), Ga at 1.97 Å (5 O), Ga at 2.09 Å (6 O)", "atoms_within_3.5_Å_of_the_moving_O_xyz": "O 0.00 0.00 0.00; Ga -1.75 0.36 -0.32; Ga 1.22 1.52 0.24; Ga 0.94 -1.15 1.47; O 2.32 0.14 0.97; Ga 0.77 -1.56 -1.83; O 1.67 -2.17 -0.18; O 0.85 2.23 -1.42; O -0.70 -2.51 -1.08; O 0.19 2.40 1.56; O -0.66 -2.21 1.70; O 2.14 -0.30 -1.89; O -2.49 1.37 1.09; O -2.92 -1.00 0.27; O -2.40 1.22 -1.75; Ga -2.00 -2.60 0.33; O 0.72 -0.07 3.25", "imaginary_wavenumber_cm⁻¹": 100}, "end": {"metals_about_the_emptied_site": "Ga3"}, "end_over_the_start_eV": {"r²SCAN": -0.28, "HSE06": -0.08, "DD-PBE0": 0.16, "HISS": 0.54, "HSE06, relaxed": -0.08}, "barrier_eV": {"r²SCAN": 0.77, "HSE06": 0.89, "DD-PBE0": 1.09, "HISS": 1.37, "HSE06, relaxed": 0.89}, "barrier's_range_across_methods": {"eV": 0.6, "percent_of_their_mean": 60}, "zero-point_change_eV": -0.15, "other_saddles_that_slow_it": [{"over_r²SCAN's_highest_eV": {"r²SCAN": -0.05, "HSE06": -0.04, "DD-PBE0": -0.04, "HISS": -0.04}, "imaginary_wavenumber_cm⁻¹": 126, "zero-point_change_eV": -0.15, "prefactor_THz": {"100 °C": 1100.0, "250 °C": 520.0, "400 °C": 370.0}}, {"over_r²SCAN's_highest_eV": {"r²SCAN": -0.1, "HSE06": -0.13, "DD-PBE0": -0.16, "HISS": -0.18}, "imaginary_wavenumber_cm⁻¹": 87, "zero-point_change_eV": -0.11, "prefactor_THz": {"100 °C": 220.0, "250 °C": 120.0, "400 °C": 97.0}}, {"over_r²SCAN's_highest_eV": {"r²SCAN": -0.28, "HSE06": -0.22, "DD-PBE0": -0.2, "HISS": -0.18}, "imaginary_wavenumber_cm⁻¹": 117, "zero-point_change_eV": -0.17, "prefactor_THz": {"100 °C": 730.0, "250 °C": 320.0, "400 °C": 220.0}}, {"over_r²SCAN's_highest_eV": {"r²SCAN": -0.3, "HSE06": -0.43, "DD-PBE0": -0.59, "HISS": -0.75}, "imaginary_wavenumber_cm⁻¹": 72, "zero-point_change_eV": -0.02, "prefactor_THz": {"100 °C": 3.3, "250 °C": 3.0, "400 °C": 2.9}}], "rates": {"100 °C": {"prefactor_THz": 4200.0, "log10_of_the_rate_per_second": {"r²SCAN": 4.8, "HSE06": 3.2, "DD-PBE0": 0.6, "HISS": -3.3, "HSE06, relaxed": 3.2}, "range_in_decades": 8.0}, "250 °C": {"prefactor_THz": 2000.0, "log10_of_the_rate_per_second": {"r²SCAN": 7.2, "HSE06": 6.2, "DD-PBE0": 4.3, "HISS": 1.6, "HSE06, relaxed": 6.2}, "range_in_decades": 5.6}, "400 °C": {"prefactor_THz": 1500.0, "log10_of_the_rate_per_second": {"r²SCAN": 8.5, "HSE06": 7.8, "DD-PBE0": 6.4, "HISS": 4.3, "HSE06, relaxed": 7.8}, "range_in_decades": 4.2}}, "notes": ["Its prefactor is unusually large, as the modes are much softer at the saddle. The harmonic rate may be too high.", "Its rates count the other saddles given too, while the barrier and the prefactor beside them are those of r²SCAN's highest alone. A height over it is from single points at both saddles, as the search left them, with spin tested only at a narrow gap. Relaxed HSE06 takes HSE06's."]}]}, {"charge": "0", "start": {"vacant_O_site_in_the_perfect_film": {"its_metals_(and_how_many_O_each_has)": "Ga at 1.78 Å (4 O), Ga at 1.83 Å (5 O)", "Bader_charge_e": -1.3, "electron's_potential_energy_over_the_mean_at_O_eV": 0.44}, "trapped_electrons": {"of_the_highest_filled_level": "Ga with 3 O has 15% (and gains 0.66 e), Ga with 3 O has 13% (and gains 0.58 e)", "closest_of_those_metals": "Ga–Ga at 2.49 Å, against 3.08 in the perfect film"}}, "search": "14 relaxations at neighbouring places, 19 NEBs and 19 saddles", "ionising": "It can give electrons to the conduction band. In r²SCAN the lowest such way found has its top 1.78 eV over the start. That is only an upper bound, and has no rate, since the band lies well over its true edge at this k-point. That way is lower than any hop that was found at this charge, so in r²SCAN it would probably ionise first.", "hops": [{"hop": "the vacancy moves", "saddles_on_the_way": 1, "film's_change": {"furthest_move": "O by 2.54 Å", "move_over_0.5_Å": "1 O", "bonds_broken": "2 Ga–O", "bonds_made": "2 Ga–O"}, "saddle": {"its_unstable_mode_moves_most": "O", "moving_O's_metals": "Ga at 1.81 Å (4 O), Ga at 1.84 Å (4 O)", "atoms_within_3.5_Å_of_the_moving_O_xyz": "O 0.00 0.00 0.00; Ga 0.84 -0.65 1.46; Ga -0.80 -1.09 -1.24; O -1.82 0.39 -1.84; O 2.33 0.50 1.42; O 0.82 -2.47 1.05; Ga -1.30 0.81 2.36; Ga 1.97 -0.82 -2.03; O -1.80 -2.41 -0.06; Ga 2.19 2.12 0.48; O 0.98 0.83 -3.04; Ga -0.72 1.58 -2.81; O 1.70 2.63 -1.16; O 3.12 0.48 -1.23", "imaginary_wavenumber_cm⁻¹": 317}, "end": {"trapped_electrons": {"of_the_highest_filled_level": "Ga with 3 O has 16% (and gains 0.64 e), Ga with 3 O has 15% (and gains 0.61 e)", "closest_of_those_metals": "Ga–Ga at 2.55 Å, against 3.28 in the perfect film"}, "metals_about_the_emptied_site": "Ga3"}, "end_over_the_start_eV": {"r²SCAN": 0.4, "HSE06": 0.38, "DD-PBE0": 0.42, "HISS": 0.48, "HSE06, relaxed": 0.38}, "barrier_eV": {"r²SCAN": 2.8, "HSE06": 3.03, "DD-PBE0": 3.15, "HISS": 3.36, "HSE06, relaxed": 2.99}, "barrier's_range_across_methods": {"eV": 0.57, "percent_of_their_mean": 18}, "zero-point_change_eV": -0.06, "rates": {"100 °C": {"prefactor_THz": 240.0, "log10_of_the_rate_per_second": {"r²SCAN": -23.4, "HSE06": -26.5, "DD-PBE0": -28.2, "HISS": -31.0, "HSE06, relaxed": -26.0}, "range_in_decades": 7.7}, "250 °C": {"prefactor_THz": 190.0, "log10_of_the_rate_per_second": {"r²SCAN": -12.7, "HSE06": -14.9, "DD-PBE0": -16.1, "HISS": -18.1, "HSE06, relaxed": -14.5}, "range_in_decades": 5.5}, "400 °C": {"prefactor_THz": 170.0, "log10_of_the_rate_per_second": {"r²SCAN": -6.7, "HSE06": -8.4, "DD-PBE0": -9.3, "HISS": -10.9, "HSE06, relaxed": -8.1}, "range_in_decades": 4.2}}, "notes": ["At the saddle, in r²SCAN, HSE06, DD-PBE0, HISS and relaxed HSE06, two electrons are unpaired, though the structure was found without spin."]}]}], "note_on_the_runs": "A run of rough relaxations has up to four, with the time of all and the steps of the longest.", "run_times": ["rough r²SCAN relaxations of a search, in our DFT code, 12 runs (179 atoms): 83 to 616 s each on 8 vCPUs (AMD EPYC).", "rough r²SCAN bands, with their saddles and descents, in our DFT code, 142 runs (179 atoms): 123 to 1,995 s each on 8 vCPUs (AMD EPYC, Intel Xeon).", "r²SCAN saddle search and single point, in our DFT code, 4 runs (179 atoms): 281 to 858 s each on 8 vCPUs (AMD EPYC).", "single points in HSE06, DD-PBE0, HISS, with the search for lower states, in our DFT code (179 atoms): 56 s on one H100.", "HSE06 saddle search and single point, in our DFT code (179 atoms): 26 s on one H100.", "r²SCAN relaxation and single point, in our DFT code, 5 runs (179 atoms): 233 to 266 s each on 8 vCPUs (AMD EPYC).", "single points in HSE06, DD-PBE0, HISS, with the search for lower states, in our DFT code, 7 runs (179 atoms): 34 to 126 s each on one H200.", "HSE06 relaxation and single point, in our DFT code (179 atoms): 21 s on one H100.", "the whole cell's rough r²SCAN force constants, by finite differences, in our DFT code, 5 runs (179 atoms): 153 to 182 s each on one H200.", "the whole cell's rough r²SCAN force constants, by finite differences, in our DFT code, 9 runs (179 atoms): 169 to 212 s each on one H100.", "HSE06 saddle search and single point, in our DFT code, 3 runs (179 atoms): 24 to 62 s each on one H200.", "HSE06 relaxation and single point, in our DFT code, 3 runs (179 atoms): 19 to 29 s each on one H200.", "single point with r²SCAN, then the RPA, in our DFT code (179 atoms): 76 s on one H200.", "single point with r²SCAN, then the RPA, in our DFT code (179 atoms): 84 s on one H100.", "single points in r²SCAN, HSE06, DD-PBE0, HISS, with the search for lower states, in our DFT code, 11 runs (179 atoms): 37 to 76 s each on one H100."]}